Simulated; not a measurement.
{"property": "ideal tensile strength", "host": "Mo", "host_structure": "bcc", "load": "tension along [1 0 0]", "guest": "Ag on 1 of 16 Mo sites", "cell": "Mo15Ag", "series": ["The ideal strength of bcc Mo in tension along [1 0 0], with a guest on 1 of 16 Mo sites", "The ideal strength of bcc Mo in tension along [1 0 0], by its share of Ag on Mo sites"], "definition": "The crystal is stretched along [1 0 0], which is z, with its atoms and the other five stresses relaxed. The x axis is along [0 1 0]. The guests form an ordered, neutral superlattice, whether or not so much would dissolve. Its planes of guests can set the peak, so a random solution's strength may be quite different. The ideal strength is the first peak of the true stress against the engineering strain, along a path that keeps the cell's periodicity and the symmetry that the load leaves. It is an upper bound for a crystal with no defects, and real ones usually fail far below it.", "method": "r²SCAN, PBEsol and RPBE each relaxed the crystal and followed its own path, in VASP 6.6.1 (a patched build), in a cell of 16 atoms with 432 k-points and Methfessel–Paxton smearing of 0.2 eV. All values are from plane waves to 600 eV and the PAW datasets Mo_sv_GW and Ag_sv_GW. Stresses were corrected for the basis's Pulay stress. An optimiser of ours relaxed whatever the load's symmetry leaves free, until what was left should change the stress by about 1% or 0.02 GPa, though a point, even the peak, can be some 6% high where the crystal is about to give way. The highest point was then nudged, within that symmetry, and relaxed again more tightly. A fall of under 2% or 0.12 GPa isn't counted as a peak. The peak is the highest calculated point, so its strain can be off by half a step, and its stress can be about 2% low. The runs had no spin, and at the highest stress a start from parallel moments found no lower state. With no load, the cell was also relaxed from a shake, which found nothing over 0.015 eV lower. The pure host's path, on its own usual k-mesh, was tested near its highest stress, and further back if it was unstable there. The test took the phonons by finite displacements (Phonopy), at the 32 wavevectors of a supercell of 32 atoms with 216 k-points, and long waves in every direction from the elastic constants under that stress. It misses instabilities at other wavevectors, and any that has healed by that strain. Wavevectors are in the conventional cell's reciprocal vectors. There is no spin–orbit coupling, zero-point motion or temperature.", "known_errors": "Values of this sort haven't been checked against measurements. In a sample of cases, a finer k-mesh with less smearing moved most peaks by under 1%, but several metals' by up to 7%. Where a curve pauses, the mesh can also decide whether that pause counts as the first peak, and so change the value severalfold. Single points in a second code, our DFT code, on the same structures gave most peak stresses within 2%, and all over 1 GPa within 6%. A metal's first slope is less certain than its peak. In tests of a metal with a guest, the finer mesh moved changes from the pure host of under 20% by up to 2 percentage points, so a smaller change means little.", "peak_stress_GPa": {"r2SCAN": 23.1, "PBEsol": 21.9, "RPBE": 19.8}, "agreement": "The methods span 3.3 GPa, or 15% of their mean size.", "strain_at_the_peak_percent": {"r2SCAN": 12.5, "PBEsol": 11.2, "RPBE": 11.2}, "how_the_path_ends": {"r2SCAN, PBEsol and RPBE": "The stress passes through a smooth peak."}, "earlier_instability": "Whether a distortion that the path forbids sets in earlier wasn't tested. In r²SCAN, in the pure host, no tested phonon or long wave is clearly unstable at a strain of 12.5%, where the stress is 100% of its highest.", "pure_host_peak_stress_on_the_same_k_points_GPa": {"r2SCAN": 31.6, "PBEsol": 30.1, "RPBE": 27.4}, "change_from_the_pure_host_percent": {"r2SCAN": -26.9, "PBEsol": -27.4, "RPBE": -27.8}, "agreement_on_the_change": "The methods agree on the sign. They span 0.9 percentage points, or 3% of their mean size.", "unstrained_crystal": {"space_group": "Pm-3m (221)", "conventional_cell_to_which_the_indices_refer_as_a_mean_over_the_supercell": {"r2SCAN": {"a_ang": 3.158}, "PBEsol": {"a_ang": 3.137}, "RPBE": {"a_ang": 3.184}}, "volume_that_the_guest_adds_good_to_about_1_r2SCAN_ang3": 1.5, "structure_r2SCAN": {"cell_ang": [[0.0, 6.316, 0.0], [6.316, 0.0, 0.0], [0.0, 0.0, -6.316]], "atoms_ang": ["Mo 1.607 4.709 -4.709", "Mo 4.709 1.607 -4.709", "Mo 0.000 0.000 -3.158", "Mo 1.607 1.607 -1.607", "Mo 3.158 0.000 0.000", "Mo 0.000 3.158 0.000", "Mo 1.607 1.607 -4.709", "Mo 3.158 3.158 -3.158", "Mo 4.709 1.607 -1.607", "Mo 1.607 4.709 -1.607", "Mo 3.158 3.158 0.000", "Mo 4.709 4.709 -4.709", "Mo 0.000 3.158 -3.158", "Mo 3.158 0.000 -3.158", "Mo 4.709 4.709 -1.607", "Ag 0.000 0.000 0.000"]}}, "path_r2SCAN": {"columns": ["strain_percent", "stress_GPa", "energy_meV_per_atom", "volume_change_percent", "strain_along_x_percent", "strain_along_y_percent", "the_Mo–Mo_bond_that_stretches_most_ang"], "rows": ["0.0 | 0.0 | 0.0 | 0.0 | 0.0 | 0.0 | 3.213", "1.0 | 3.16 | 1.5 | 0.4 | -0.3 | -0.3 | 3.25", "2.5 | 7.52 | 9.4 | 1.0 | -0.7 | -0.7 | 3.305", "5.0 | 13.8 | 35.3 | 2.0 | -1.4 | -1.4 | 3.401", "7.5 | 18.9 | 74.2 | 3.0 | -2.1 | -2.1 | 3.496", "10.0 | 22.3 | 122.6 | 3.7 | -2.9 | -2.9 | 3.593", "11.2 | 23.1 | 148.8 | 4.0 | -3.3 | -3.3 | 3.646", "12.5 | 23.1 | 175.3 | 4.2 | -3.8 | -3.8 | 3.703", "13.8 | 22.4 | 201.1 | 4.2 | -4.3 | -4.3 | 3.759", "15.0 | 22.0 | 226.0 | 4.3 | -4.8 | -4.8 | 3.809"]}, "path_PBEsol_strain_percent_and_stress_GPa": "0.0 0.01; 1.0 3.06; 2.5 7.3; 5.0 13.5; 7.5 18.3; 10.0 21.3; 11.2 21.9; 12.5 21.6; 15.0 20.0", "path_RPBE_strain_percent_and_stress_GPa": "0.0 0.0; 1.0 2.78; 2.5 6.62; 5.0 12.2; 7.5 16.5; 10.0 19.3; 11.2 19.8; 12.5 19.6; 15.0 18.4", "at_the_highest_stress_r2SCAN": {"space_group": "P4/mmm (123)", "stresses_xx_yy_zz_yz_xz_xy_GPa_tension_positive": [0.01, 0.01, 23.1, 0.0, 0.0, 0.0], "bonds_in_the_cell_with_their_lengths_unstrained_and_here_ang": ["4 Mo–Mo: 3.21 to 3.70", "2 Mo–Ag: 3.16 to 3.55", "6 Mo–Mo: 3.16 to 3.55", "4 Mo–Mo: 3.10 to 3.40", "8 Mo–Mo: 2.72 to 2.83", "16 Mo–Mo: 2.75 to 2.84", "8 Mo–Ag: 2.78 to 2.84", "4 more sets", "12 Mo–Mo: 3.16 to 3.04", "4 Mo–Ag: 3.16 to 3.04", "8 Mo–Mo: 3.21 to 3.05"], "structure": {"cell_ang": [[0.0, 6.077, 0.0], [6.077, 0.0, 0.0], [0.0, 0.0, -7.105]], "atoms_ang": ["Mo 1.523 4.554 -5.253", "Mo 4.554 1.523 -5.253", "Mo 0.000 0.000 -3.553", "Mo 1.523 1.523 -1.852", "Mo 3.038 0.000 0.000", "Mo 0.000 3.038 0.000", "Mo 1.523 1.523 -5.253", "Mo 3.038 3.038 -3.553", "Mo 4.554 1.523 -1.852", "Mo 1.523 4.554 -1.852", "Mo 3.038 3.038 0.000", "Mo 4.554 4.554 -5.253", "Mo 0.000 3.038 -3.553", "Mo 3.038 0.000 -3.553", "Mo 4.554 4.554 -1.852", "Ag 0.000 0.000 0.000"]}}, "run_times": ["r²SCAN relaxation of the crystal, in VASP, 2 runs (1 atoms): 29 to 178 s each on 16 vCPUs (AMD EPYC).", "r²SCAN relaxations of the crystal with its guest, in VASP (16 atoms): 1,903 s on 32 vCPUs (AMD EPYC).", "r²SCAN relaxations along the path, in VASP, 3 runs (16 atoms): 988 to 1,615 s each on 32 vCPUs (AMD EPYC, Intel Xeon).", "r²SCAN relaxations along the path, in VASP, 2 runs (1 atoms): 404 to 839 s each on 16 vCPUs (AMD EPYC).", "r²SCAN phonons and stiffness of the unstrained crystal, in VASP (32 atoms): 2,504 s on 32 vCPUs (Intel Xeon).", "r²SCAN phonons and stiffness of the strained crystal, in VASP (32 atoms): 2,670 s on 32 vCPUs (Intel Xeon).", "r²SCAN single point at the peak, and a trial of moments, in VASP (16 atoms): 985 s on 32 vCPUs (Intel Xeon).", "PBEsol relaxation of the crystal, in VASP (16 atoms): 285 s on 32 vCPUs (AMD EPYC).", "PBEsol relaxations along the path, in VASP, 2 runs (16 atoms): 1,331 to 1,485 s each on 32 vCPUs (AMD EPYC).", "PBEsol relaxation of the crystal, in VASP (1 atoms): 20 s on 16 vCPUs (AMD EPYC).", "PBEsol relaxations along the path, in VASP (1 atoms): 135 s on 16 vCPUs (AMD EPYC).", "RPBE relaxation of the crystal, in VASP (16 atoms): 298 s on 32 vCPUs (AMD EPYC).", "RPBE relaxations along the path, in VASP, 3 runs (16 atoms): 1,051 to 1,340 s each on 32 vCPUs (AMD EPYC).", "RPBE relaxation of the crystal, in VASP (1 atoms): 20 s on 16 vCPUs (AMD EPYC).", "RPBE relaxations along the path, in VASP (1 atoms): 184 s on 16 vCPUs (AMD EPYC)."]}